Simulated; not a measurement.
{"reaction": "Ni(acac)2 + H2O2 → Ni(acac)(OOH) + Hacac", "what": "Protolysis in the gas: the OOH of H2O2 takes the place of acac on Ni, and that leaves with its H.", "abbreviations": {"Hacac": "acetylacetone (enol), C5H8O2", "acac": "acetylacetonate, C5H7O2"}, "about": "One reaction of two uncharged molecules in the gas. The first is a precursor for atomic layer or chemical vapour deposition, a fragment of one or the product of its earlier exchanges, and the other a co-reactant, etchant, by-product or radical that it may meet. Such reactions run where doses overlap, and are only analogues of those on a surface. The reaction was listed by rule, so the same pair may react faster in another way, and its molecules may never have been made. Each is taken as a monomer, though some, such as BH3 and many of Al's, dimerise. Formulas show which atoms are joined, and no multiple bonds.", "method": {"program": "PySCF 2.15.1, in Gaussian basis sets with density fitting. Elements beyond Kr have scalar-relativistic core potentials, and lighter ones no relativity.", "search": "The learned potential OrbMol-v2 searched each molecule's shapes, conformers and spins. It sought the path from random guesses with the bonds half made, and by drawing the free molecules together, and followed each saddle down on both sides. Isomers of one complex are taken to interconvert freely.", "structures": "The lowest few forms of each molecule and the lowest path's saddles were relaxed in ωB97X-D3(BJ), in def2-TZVP with def2-SVP on C and H. So were that path's intermediates, and the reactants' complex and the deepest one where the potential binds them by over 34 kJ/mol, in one whole spin. That functional also gave the harmonic vibrations (by finite differences), the dipoles, the Mayer bond orders and the Hirshfeld charges, whose free atoms are spherical, spin-restricted Hartree–Fock ones.", "energies": "Single points on those structures in def2-TZVPD, with no counterpoise correction. ωB97M-V is the main method, and each molecule has the spin that is lowest in it. Open shells are unrestricted, and so is a singlet saddle, pair's complex or molecule with a partly filled d shell, where ωB97X-D3(BJ) finds that lower. Those states were tested for stability only in that functional, from which the others start. The d⁰ molecules of Cr, Ru and Os were tested too, unless a doubt says otherwise, but are taken as open shells only where all four functionals prefer that by 8 kJ/mol or more, since exact exchange favours it. Other singlet molecules are restricted and untested. r²SCAN has no exact exchange, and usually puts barriers too low. Spin–orbit coupling is left out, but for the levels of free O, OH and halogen atoms, which are from separate first-order PBE0 runs in our DFT code.", "thermal_terms": "Ideal gases at 1 bar, of rigid rotors with unscaled harmonic vibrations, each in one conformer. The entropy of modes under about 100 cm⁻¹ is damped by Grimme's formula. All the methods share these terms."}, "known_errors": ["Against measurements on small molecules, ωB97M-V missed three of our five marks. Its reaction enthalpies are off by 7 kJ/mol on average (8%) in 27 cases with no transition metal, which passed, and by 20 (24%) in 14 with one, which missed. Its 16 rates of abstraction are off threefold on average, which passed. Its 12 other rates are off twentyfold, and their changes between like cases by 106%, which missed. The worst are its only two of transition metals: Ti(NMe2)4 with NH3 is ten million times too slow, for no known reason, and Fe(CO)4 with H2, which changes spin, 20,000 times too fast. Its 20 activation energies are off by 7 kJ/mol (42%), which missed. In that order CCSD(T), which lacks that Ti case, is off by 6%, 16%, elevenfold, eightfold and 21%. Four more cases have no calculated rate. Nearly all the rates are of silanes and germanes, and none is of Mo, W, Ru, Rh or Ir, nor of an exchange between centres, a silylation, an addition to an oxo or a transfer of O.", "In 47 random cases with a rate, most of them small, a separate search from other random starts gave one over ten times higher in 1 (2%), by 300,000 times, and over ten times lower in 2.", "DFT refines only the potential's lowest saddle for a stage, unless that fails. "], "molecules": {"Ni(acac)2": {"spin": "triplet", "other_spins_over_it_kJ_mol": {"singlet": {"ωB97M-V": 2.5, "PW6B95-D3(BJ)": -3.7, "PBE0-D3(BJ)": 3.9, "r²SCAN-D4": -16.6}}, "reacting_bonds": ["Ni–O 1.93 Å, order 0.53; summed over that group's 2 donor atoms, 1.03"], "charges_e": ["Ni +0.42"], "dipole_D": 0.79, "symmetry_number": 2}, "H2O2": {"spin": "singlet", "reacting_bonds": ["H–O 0.97 Å, order 0.98"], "dipole_D": 1.85, "symmetry_number": 2}, "Ni(acac)(OOH)": {"spin": "singlet", "other_spins_over_it_kJ_mol": {"triplet": {"ωB97M-V": 0.4, "PW6B95-D3(BJ)": 4.5, "PBE0-D3(BJ)": -1.7, "r²SCAN-D4": 14.7}}, "reacting_bonds": ["Ni–O 1.81 Å, order 0.70; summed over that group's 2 donor atoms, 1.13"], "charges_e": ["Ni +0.27"], "dipole_D": 3.92, "symmetry_number": 1}, "Hacac": {"spin": "singlet", "reacting_bonds": ["H–O 1.01 Å, order 0.86"], "dipole_D": 3.23, "symmetry_number": 1}}, "reaction_enthalpy_at_298_K_kJ_mol": {"ωB97M-V": 88.8, "PW6B95-D3(BJ)": 80.7, "PBE0-D3(BJ)": 87.9, "r²SCAN-D4": 62.7, "range": "26.1 kJ/mol, 33% of their mean size", "signs": "agree"}, "of_which_zero_point_kJ_mol": 5.5, "reaction_entropy_at_298_K_J_mol_K": 0.5, "ωB97M-V_reaction_free_energy_at_1_bar_kJ_mol": {"100 °C": 88.0, "200 °C": 87.1, "300 °C": 86.2, "400 °C": 85.3}, "paths": [{"whole_spin": "singlet", "tries": 168, "path": "The lowest that one search found, which DFT didn't confirm whole, so it has no rate. A lower one may exist.", "another_search": "Those tries were in two searches, of which the other gave a path that DFT didn't confirm whole.", "stages": [{"no_saddle_in_DFT": "The potential has one between the reactants' complex and the products' complex. Its run crashed, or ran out of time or memory."}]}, {"whole_spin": "triplet", "tries": 191, "path": "The lowest found, which DFT didn't confirm whole, so it has no rate. A lower one may exist.", "stages": [{"no_saddle_in_DFT": "The potential has one between the reactants' complex and the products' complex. Its run crashed, or ran out of time or memory."}], "lowest_complexes_found": [{"what": "the reactants' complex", "enthalpy_over_the_free_reactants_at_298_K_kJ_mol": {"ωB97M-V": -62.0, "PW6B95-D3(BJ)": -54.6, "PBE0-D3(BJ)": -56.5, "r²SCAN-D4": -64.2, "range": "9.6 kJ/mol, 16% of their mean size", "signs": "agree"}, "entropy_at_298_K_J_mol_K": -166.7, "parting": ["Ni–O 1.97 Å, order 0.40; summed over that group's 2 donor atoms, 0.88", "H–O 0.99 Å, order 0.94"], "forming": ["Ni–O 2.21 Å, order 0.27; summed over that group's 2 donor atoms, 0.30", "H–O 1.75 Å, order 0.07"], "charge_on_the_first_reactants_atoms_e": -0.05, "spin_on_them": 1.97}]}], "doubts": ["Some of these results are doubtful; see the notes after them."], "notes_on_the_results": {"doubts": ["Ni(acac)2 is lower as a singlet in PW6B95-D3(BJ) (4 kJ/mol) and r²SCAN-D4 (17 kJ/mol), but every method's values are for the triplet.", "Ni(acac)(OOH) mixes spins (⟨S²⟩ is 0.21 in ωB97M-V, for 0), so one determinant describes it poorly, and nothing was projected out."]}, "run_times": ["search over shapes, conformers and spins, with the learned potential OrbMol-v2 (29 atoms): 203 s on 16 vCPUs (AMD EPYC).", "ωB97X-D3(BJ) relaxations and vibrations, and single points in four functionals, in PySCF (29 atoms): 9,470 s on 16 vCPUs (AMD EPYC).", "search over shapes, conformers and spins, with the learned potential OrbMol-v2, 3 runs (4 to 18 atoms): 14 to 117 s each on 4 vCPUs (AMD EPYC).", "ωB97X-D3(BJ) relaxations and vibrations, and single points in four functionals, in PySCF (4 atoms): 23 s on 4 vCPUs (AMD EPYC).", "ωB97X-D3(BJ) relaxations and vibrations, and single points in four functionals, in PySCF, 2 runs (15 to 18 atoms): 399 to 7,807 s each on 8 vCPUs (AMD EPYC).", "search for a reaction's path, with the learned potential OrbMol-v2, 4 runs (33 atoms): 1,934 to 2,354 s each on 16 vCPUs (AMD EPYC).", "a saddle search in PySCF, with no result as it passed its time limit, 3 runs: 60,004 s each on 32 vCPUs (AMD EPYC, Intel Xeon).", "a saddle search in PySCF, with no result as it passed its time limit, 3 runs: 60,004 s each on 60 vCPUs (Intel Xeon).", "ωB97X-D3(BJ) relaxation of a complex, its vibrations, and single points in four functionals, in PySCF (33 atoms): 19,000 s on 32 vCPUs (Intel Xeon)."]}